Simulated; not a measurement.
{"formula": "RbLaSiSe4", "space_group": "P2_1", "property": "Bader charges", "method": {"name": "r²SCAN+rVV10, with Bader's analysis of the density", "program": "our DFT code", "known_error": "In our tests on over 100 crystals, our DFT code's and VASP's mean charges of an element differed by 0.01 e in the median, and by about 0.3 e at most, in perchlorates, where our DFT code's match a calculation with all the electrons."}, "notes": ["A Bader charge is not an oxidation state: in a salt it's usually smaller, and in an alloy it also counts how the atoms share the space.", "Our own script averages the atoms' charges, and gives any maximum of the density on a bond between two like atoms of a non-metal or metalloid to those atoms.", "The remaining notes are on the crystal's structure and ground state.", "The gap in r²SCAN+rVV10 is typically 20 to 30% too narrow, by our tests."], "structure": {"cell": {"a": 6.783, "b": 7.007, "c": 9.289, "beta": 108.8}, "sites": [["Rb", "2a", 0.2304, 0, 0.4334], ["La", "2a", 0.2683, 0.0149, 0.9493], ["Si", "2a", 0.2937, 0.4872, 0.1841], ["Se", "2a", 0.1005, 0.4889, 0.34], ["Se", "2a", 0.0989, 0.4524, 0.9349], ["Se", "2a", 0.4708, 0.745, 0.7694], ["Se", "2a", 0.4945, 0.7539, 0.2188]], "relaxed_in": "r²SCAN+rVV10", "starting_structure": "a guess, made by putting other elements into another crystal's structure, and relaxing or resizing it with learned potentials"}, "values": {"mean_charges_e": {"Rb": 0.83, "La": 1.87, "Si": 2.25, "Se": -1.24}, "mean_basin_volumes_Å3": {"Rb": 28.9, "La": 22.0, "Si": 7.8, "Se": 37.5}}, "ground_state": {"method": "r²SCAN+rVV10", "program": "our DFT code", "energy_above_hull_meV_per_atom": 0, "magnetic_order": "none"}, "run_times": {"this_property": ["Our DFT code, r²SCAN+rVV10 single point with Bader charges (14 atoms, 96 k-points): 33 s on 16 vCPUs (Intel Xeon)."]}}